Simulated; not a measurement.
{"series": "Pairs of N on a site of O with a defect on a site of N in orthorhombic Si2N2O, at the charge 0", "what_changes": "the partner", "about": "These values are gathered from the members' own records, and the series may have further members that aren't given here. A pair of members is compared in the methods that have both. The methods disagree on it if two put it in opposite orders, each by more than any stated margin, and it's otherwise too close to tell if one is within that margin. Signs are counted likewise. A percentage is null where the mean size is within the margin. Agreement between methods doesn't show that they're right.", "quantities": [{"quantity": "the relaxation volume, in Å³", "methods_and_checks": ["Plane-wave PAW DFT, from supercells' stresses, with each method on its own lattice. Against measurements, and as a share of their mean size, HSE06 missed the volumes of 12 dopants in Si, Ge, GaAs and diamond by 20% on average, the pressure shifts of 16 levels in Si, Ge, GaAs and InP by 19%, and the traceless dipoles of 6 defects in Si and diamond by 26%, with every clear sign right. Most of those levels' shifts are largely the band's own. No other host was checked, and so no oxide or nitride."], "members": [{"member": "C on a site of N", "HSE06": -0.2, "DD-r²SCAN": -0.1, "r²SCAN": 0.5}, {"member": "O on a site of N", "HSE06": -0.5, "DD-r²SCAN": -0.6, "r²SCAN": -0.4}], "agreement": {"margin": 0.7, "all methods": {"on_each_member's_sign": {"agree": 0, "disagree": 0, "too_close_to_tell": 2}, "on_each_pair's_order": {"agree": 0, "disagree": 0, "too_close_to_tell": 1}}, "DD-r²SCAN against HSE06": {"on_each_member's_sign": {"agree": 0, "disagree": 0, "too_close_to_tell": 2}, "on_each_pair's_order": {"agree": 0, "disagree": 0, "too_close_to_tell": 1}, "mean_difference": 0.0, "mean_absolute_difference_as_percent_of_the_mean_size": null, "mean_absolute_difference_in_changes_between_members_as_percent_of_their_mean_size": null}, "r²SCAN against HSE06": {"on_each_member's_sign": {"agree": 0, "disagree": 0, "too_close_to_tell": 2}, "on_each_pair's_order": {"agree": 0, "disagree": 0, "too_close_to_tell": 1}, "mean_difference": 0.4, "mean_absolute_difference_as_percent_of_the_mean_size": null, "mean_absolute_difference_in_changes_between_members_as_percent_of_their_mean_size": null}}}]}